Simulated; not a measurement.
{"material": "Pm-3m NdHg(110) on Cc Cu₂GeS₃(010)", "family": "metals on semiconductors and insulators", "design": {"substrate": "Cu2GeS3", "film": "NdHg", "fit": 1}, "method": "One abrupt interface between two stoichiometric slabs in vacuum, at 0 K, with the film strained to the substrate. Indices are on the axes of each space group's standard setting. Each crystal was relaxed beforehand in r²SCAN+rVV10 in VASP. The learned potential PET-MAD ranked its faces and endings, and with D3 chose the arrangement, and but for magnetic metals and some other magnets set the film's thinning and inner displacements and each slab's far face, which DFT holds as they are. r²SCAN+rVV10 in our DFT code (PAW, 480 eV, dipole correction) relaxed up to 6 Å on each side of the interface, and the same atoms of each slab alone, for up to three pairs of endings. The values are those of the pair with the highest work of separation less the cost of its two cuts, which is the potential's less what the bare slabs gain in DFT. Band edges are those of the unstrained bulk crystals in HSE06, plus any spin–orbit shift from r²SCAN in VASP, lined up by the atoms' potentials in each slab's middle, and followed to the interface along any field there.", "check_against_measurements": {"summary": "The barriers were compared with published measurements on 249 pairs, whatever face was measured and with a pair's two barriers related by its measured gap, and were 0.45 eV off for electrons and 0.53 for holes (root mean square), with the largest misses on wide gaps. Their differences between two substrates under one metal beat predicting none, though for electrons only narrowly without the gaps of over 5 eV, but those between two metals on one substrate didn't: they were 0.44 eV off against 0.38, though 70% of those measured at 0.2 eV or more had the right sign. The works were compared with those of 62 pairs, mostly from liquid drops on ceramics or glass and then raised by 28% (the median by which the solid metals' calculated surface energies exceed their liquids' measured surface tensions), and were 0.76 J/m² too high on average, most of all on nitrides, SiC and diamond, and their differences were worse than predicting none (1.04 against 0.54 J/m²). The dipole is unchecked. Where two metals' barriers were calculated to differ by 0.65 eV or more, the measured difference was typically a third of that, so a ranking of metals is the calculation's, and may not hold in real contacts. The 25 electron barriers that were calculated at 0.6 eV or less, with 1.5 eV or more for holes, were 0.5 eV too low on average. About a fifth of the library was added after this comparison: most of its magnets, ordered alloys and semimetals, every crystal of over 24 atoms, and those with Pr, Nd or a noble gas. Eleven electron barriers with those metals, seven of them Cr's, were then 0.77 eV off, or 0.43 without Cr on BN, which was 2.2 eV too low. Three more were stopped unfinished.", "properties": {"electron barrier": {"bar": "missed, with an error in a change of substrate of 0.63 eV, against a bar of 0.40 and 1.31 for predicting no change", "least_change_taken_as_resolved": "0.65 eV"}, "hole barrier": {"bar": "missed, with an error in a change of substrate of 0.80 eV, against a bar of 0.40 and 1.71 for predicting no change", "least_change_taken_as_resolved": "0.8 eV"}}, "failed": {"a barrier's change between two metals on one substrate": "an error of 0.44 eV, against a bar of 0.40 and 0.38 for predicting no change", "work of separation": "an error in a change of 1.04 J/m², against a bar of 0.45 and 0.54 for predicting no change"}}, "known_limit": "Against measurements of liquid metals on crystals with a gap, this method's works of separation did worse than predicting no change. They are those of ideal, clean faces, and can be many times the measured ones, above all on diamond, SiC and nitrides. Our DFT code often warns that a k-mesh, which is shifted off Γ, lacks the crystal's symmetry. For 107 bulk crystals with that warning, the HSE06 gaps were within 0.1 eV of VASP's. Its effect on the slabs is untested.", "warnings": ["The 4f electrons of Nd are held in the core, as for a trivalent atom, by pslibrary's PAW files with an added f projector that was set by agreement with VASP.", "Nothing tests how far the two crystals would react in time, or whether this interface could be grown. Other faces, endings or oxygen contents can give very different values."], "caution": "Some of these results are doubtful; see the notes after them.", "substrate": {"formula": "Cu2GeS3", "space_group": "Cc", "lattice_lengths_A": [6.401, 11.17, 6.419], "face": "(010)", "cells_in_the_ending": 1, "outer_planes_before_relaxing": "CuGeS₂, Cu₂S₂ at 1.9 Å", "on_the_relaxed_bare_face": "each element's outermost atom lies at a depth of 0.0 Å for S, 0.7 Å for Ge and 0.8 Å for Cu", "hse06_gap_eV": 1.23, "r2scan_rvv10_gap_without_spin_orbit_coupling_eV": 0.46, "spin_orbit_coupling_included": true, "bare_ionisation_energy_eV": 5.76, "bare_electron_affinity_eV": 4.53}, "film": {"formula": "NdHg", "space_group": "Pm-3m", "lattice_lengths_A": [3.8, 3.8, 3.8], "face": "(110)", "cells_in_the_ending": 1, "outer_planes_before_relaxing": "NdHg, NdHg at 2.7 Å", "on_the_relaxed_bare_face": "each element's outermost atom lies at a depth of 0.0 Å for Nd and 0.3 Å for Hg", "note": "The lattice lengths are the unstrained crystal's, and the bare levels the strained film's.", "bare_work_function_eV": 3.42}, "fit": "2 cells of NdHg(110) on 1 of Cu₂GeS₃(010), with [1-1-1] along [100], in 38.8 Å² and 68 atoms; the film is strained by −2.1% and −2.9% in the plane and +2.8% along its normal", "values": {"electron_barrier_eV": 0.22, "hole_barrier_eV": 1.01, "work_of_separation_J_per_m2": 2.16, "shortest_distance_across_A": 2.84, "interface_dipole_eV": -1.33}, "standard_errors": {"electron_barrier_eV": 0.2, "hole_barrier_eV": 0.2, "interface_dipole_eV": 0.2}, "definitions": {"electron_barrier_eV": "The substrate's conduction edge less the Fermi level.", "hole_barrier_eV": "The Fermi level less the substrate's valence edge.", "work_of_separation_J_per_m2": "The energy to part the interface into two relaxed slabs, with the film still strained.", "shortest_distance_across_A": "The shortest distance between an atom of the substrate and one of the film.", "interface_dipole_eV": "How far joining raises the film's levels against the substrate's, from where a common vacuum level puts them.", "standard_errors": "Rough allowances for tied endings, a field in a slab, charge in r²SCAN's bands or a semimetal's gap on the k-mesh. They aren't statistical, and leave out the method's own error."}, "search": ["the learned potential PET-MAD, with D3's dispersion, relaxed 32 placings, and has a work of separation of 2.19 J/m² for this one", "Cu₂GeS₃ ends, before relaxing and in one cell of its face, in CuGeS₂, Cu₂S₂ at 1.9 Å", "NdHg ends, before relaxing and in one cell of its face, in NdHg, NdHg at 2.7 Å", "the potential has no spin, and was given La in place of Nd"], "other_endings": [], "bonding": "shortest distance across 2.84 Å (Nd–S, the film's atom first); contacts within 1.17 times their covalent radii and 0.7 Å of both atoms' shortest: Nd–S 10.3 per nm² at 2.84–2.96 Å, Nd–Cu 2.6 per nm² at 3.12 Å, Nd–Ge 5.2 per nm² at 3.16–3.22 Å", "structure": {"cell_A": [[6.401, 0.0, 0.0], [2.096, 6.067, 0.0], [0.0, 0.0, 48.0]], "symbols": "S S Cu Ge S Cu Cu S Ge Cu S S S S Cu Ge S Cu Cu S Ge Cu S S S S Cu Ge S Cu Cu S Ge Cu S S S S Cu Ge S Cu Cu S Ge Cu S S Nd Hg Nd Hg Nd Hg Nd Hg Nd Hg Nd Hg Nd Hg Nd Hg Nd Hg Nd Hg", "substrate_atoms": 48, "positions_from_the_learned_potential_A": [[4.35, 5.29, 6.5], [6.48, 2.34, 6.6], [0.43, 0.24, 7.29], [4.62, 3.26, 7.19], [3.25, 2.24, 8.55], [5.27, 6.01, 8.5], [1.08, 2.99, 8.58], [7.46, 5.29, 8.65], [2.18, 5.94, 10.42], [4.25, 3.04, 10.46], [4.3, 5.33, 10.45], [6.41, 2.22, 10.47], [7.45, 5.26, 12.32], [3.25, 2.28, 12.34], [5.3, 6.07, 12.35], [1.14, 2.92, 12.38], [6.42, 2.26, 14.16], [2.13, 6.07, 14.17], [4.28, 3.03, 14.22], [4.27, 5.3, 14.22], [5.39, 5.95, 16.01], [1.05, 3.03, 16.04], [7.5, 5.31, 16.04], [3.2, 2.22, 16.07], [4.25, 5.26, 17.91], [6.45, 2.28, 17.93], [2.1, 6.07, 17.94], [4.34, 2.92, 17.96], [3.22, 2.26, 19.75], [5.33, 6.07, 19.76], [1.08, 3.03, 19.8], [7.47, 5.3, 19.81], [2.19, 5.95, 21.6], [4.25, 3.03, 21.62], [4.3, 5.31, 21.63], [6.4, 2.22, 21.65], [7.45, 5.26, 23.5], [3.25, 2.3, 23.52], [3.24, 0.05, 23.47], [1.13, 2.92, 23.54], [6.38, 2.25, 25.32], [2.17, 6.02, 25.36], [4.23, 3.07, 25.43], [4.32, 5.33, 25.33], [5.03, 5.8, 27.38], [1.35, 3.19, 26.78], [7.48, 5.35, 27.28], [3.28, 2.21, 27.32], [2.75, 4.2, 41.5], [1.71, 1.17, 41.03], [4.88, 5.71, 38.28], [8.07, 5.71, 38.79], [2.76, 4.2, 35.55], [1.71, 1.17, 35.55], [5.01, 5.79, 32.76], [8.19, 5.48, 32.33], [2.92, 4.32, 29.3], [1.6, 1.33, 30.23], [4.91, 1.17, 41.5], [5.96, 4.2, 41.03], [7.03, 2.68, 38.28], [3.82, 2.68, 38.79], [4.91, 1.17, 35.55], [5.96, 4.2, 35.55], [6.85, 2.54, 32.84], [3.66, 2.84, 32.31], [4.83, 1.1, 29.48], [6.08, 4.03, 30.22]], "relaxed_positions_A": [[4.35, 5.29, 6.5], [6.48, 2.34, 6.6], [0.43, 0.24, 7.29], [4.62, 3.26, 7.19], [3.25, 2.24, 8.55], [5.27, 6.01, 8.5], [1.08, 2.99, 8.58], [7.46, 5.29, 8.65], [2.18, 5.94, 10.42], [4.25, 3.04, 10.46], [4.3, 5.33, 10.45], [6.41, 2.22, 10.47], [7.45, 5.26, 12.32], [3.25, 2.28, 12.34], [5.3, 6.07, 12.35], [1.14, 2.92, 12.38], [6.42, 2.26, 14.16], [2.13, 6.07, 14.17], [4.28, 3.03, 14.22], [4.27, 5.3, 14.22], [5.39, 5.95, 16.01], [1.05, 3.03, 16.04], [7.5, 5.31, 16.04], [3.2, 2.22, 16.07], [4.25, 5.26, 17.91], [6.45, 2.28, 17.93], [2.1, 6.07, 17.94], [4.34, 2.92, 17.96], [3.22, 2.26, 19.75], [5.33, 6.07, 19.76], [1.08, 3.03, 19.8], [7.47, 5.3, 19.81], [2.19, 5.95, 21.6], [4.25, 3.03, 21.62], [4.3, 5.31, 21.63], [6.4, 2.22, 21.65], [7.45, 5.27, 23.51], [3.26, 2.3, 23.53], [3.24, 0.03, 23.48], [1.14, 2.91, 23.56], [6.41, 2.27, 25.37], [2.14, 6.04, 25.4], [4.23, 3.04, 25.45], [4.3, 5.31, 25.31], [4.95, 5.75, 27.39], [1.34, 3.19, 26.92], [7.46, 5.38, 27.32], [3.3, 2.21, 27.36], [2.67, 4.13, 41.14], [1.62, 1.1, 40.67], [4.79, 5.64, 37.92], [7.99, 5.64, 38.43], [2.67, 4.13, 35.19], [1.62, 1.1, 35.19], [4.91, 5.74, 32.45], [8.1, 5.43, 32.25], [2.93, 4.33, 29.35], [1.58, 1.39, 30.01], [4.82, 1.1, 41.14], [5.87, 4.13, 40.67], [6.94, 2.61, 37.92], [3.74, 2.61, 38.43], [4.82, 1.1, 35.19], [5.87, 4.13, 35.19], [6.75, 2.47, 32.56], [3.58, 2.8, 32.24], [4.84, 1.11, 29.49], [6.12, 4.0, 30.01]], "largest_force_eV_per_A": 0.04}, "notes_on_the_results": {"warnings": ["The Fermi level has reached r²SCAN's own conduction band, whose carriers hold it back, so the barriers are less sure. The edges are read just behind the relaxed atoms.", "In the joined cell, through much of the slab of NdHg, some distances between neighbours have changed by about 0.4 Å beyond any strain, so it may no longer have the structure that is named."]}, "run_times": ["structure search with the learned potential PET-MAD and D3 (68 atoms): 104 s on 16 vCPUs (AMD EPYC).", "r²SCAN+rVV10 potentials and edges of a bulk crystal in our DFT code (12 atoms): 20 s on 16 vCPUs (AMD EPYC).", "HSE06 band edges of a bulk crystal in our DFT code (12 atoms): 51 s on 16 vCPUs (AMD EPYC).", "r²SCAN+rVV10 relaxation of a slab in our DFT code, 3 runs (20 to 68 atoms): 117 to 536 s each on 16 vCPUs (Intel Xeon).", "r²SCAN+rVV10 single point of a slab in our DFT code, 3 runs (20 to 68 atoms): 38 to 360 s each on 16 vCPUs (Intel Xeon)."]}